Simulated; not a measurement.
{"formula": "La3MnInS7", "space_group": "P6_3", "property": "effective masses", "method": {"name": "r²SCAN without spin–orbit coupling or phonons, as the bare bands' conductivity masses, averaged over each edge's carriers at 300 K", "program": "The DFT code and BoltzTraP2 26.3.1", "known_error": "We have no test on magnets or on bands as narrow as its electrons' and holes', whose masses depend strongly on the functional, and whose real carriers often hop as small polarons."}, "notes": ["A carrier's mass is the harmonic mean over directions.", "The distance to the next band is the least at one k-point, among the states within 0.1 eV of the edge.", "Spin–orbit coupling on its heavy atoms can change the masses markedly.", "Spin–orbit coupling splits a degenerate valence top, and can make the holes' density-of-states mass lighter.", "The moments are held in their order, which a real crystal may have lost at 300 K. Another order, even of nearly the same energy, can halve or double a heavy mass.", "The remaining notes are on the crystal's structure and ground state.", "r²SCAN can choose the wrong magnetic order, or give one to a crystal that really has none."], "caution": "The crystal's structure or ground state is in some doubt; see the notes after the results.", "structure": {"cell": {"a": 10.237, "c": 6.33}, "sites": [["La", "6c", 0.1473, 0.375, 0], ["Mn", "2a", 0, 0, 0.3006], ["In", "2b", "1/3", "2/3", 0.4268], ["S", "2b", "1/3", "2/3", 0.8064], ["S", "6c", 0.0846, 0.5711, 0.2591], ["S", "6c", 0.095, 0.2321, 0.5672]], "relaxed_in": "r²SCAN", "starting_structure": "a guess, made by putting other elements into another crystal's structure, and relaxing or resizing it with learned potentials"}, "values": {"electron_mass_mₑ": 4.9, "electron_masses_by_direction_mₑ": {"in the ab plane": 29, "along c": 1.8}, "electron_density_of_states_mass_mₑ": 8.1, "effective_density_of_conduction_states_at_300_K_per_cm3": 5.8e+20, "conduction_bottom_at": "L", "distance_to_the_next_conduction_band_of_its_spin_eV": 0.0, "hole_mass_mₑ": 3.4, "hole_masses_by_direction_mₑ": {"in the ab plane": 3.5, "along c": 3.2}, "hole_density_of_states_mass_mₑ": 5.3, "effective_density_of_valence_states_at_300_K_per_cm3": 3e+20, "valence_top_at": "A", "distance_to_the_next_valence_band_of_its_spin_eV": 0.0}, "ground_state": {"method": "r²SCAN", "program": "dft", "energy_above_hull_meV_per_atom": 0, "magnetic_order": "antiferromagnetic"}, "notes_on_the_results": {"notes": ["Two bands of one spin meet at the valence top.", "The remaining notes are on the crystal's structure and ground state.", "Without a U, the gap in r²SCAN of a compound with moments on an open d shell can be several times too narrow."]}, "run_times": {"this_property": ["r²SCAN single point with band energies, 6 runs (24 atoms, 96 k-points, spin-polarised): from 40 s (bands at 1 k-point) to 4.7 min (bands at 320 k-points) on 16 vCPUs (AMD EPYC), summing to 16 min.", "BoltzTraP2, band interpolation and Boltzmann transport (24 atoms, 14 bands, 208 irreducible k-points): 6 s on 4 vCPUs (Intel Xeon).", "Together these used 4.2 vCPU-hours."]}}